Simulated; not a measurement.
{"title": "On GaN(0001), with three F for every four top Ga atoms, one Ga atom takes 2 C₂H₅ in exchange for the surface's halide", "sort": "ligand exchange", "series": [{"series": "On fluorides and fluorinated surfaces, a metal atom takes 2 C₂H₅ in exchange for the surface's halide", "what_changes": "the surface", "here": "GaN(0001), with three F for every four top Ga atoms"}, {"series": "On GaN(0001), with three F for every four top Ga atoms, one Ga atom takes 2 of an anionic ligand in exchange for the surface's halide", "what_changes": "the ligand", "here": "C₂H₅"}, {"series": "On GaN(0001), with three F for every four top Ga atoms, one Ga atom takes one C₂H₅ after another", "what_changes": "their number", "here": 2}], "method": "The structures were to be converged with r²SCAN+rVV10 on a slab, in the DFT code, after any search for them with a learned potential.", "no_result": "In 144 relaxations, from the site as it was prepared, the potential found no minimum for the Ga atom with 2 C₂H₅ on it, or for a state on the way to it. Most often a ligand was no longer bonded to the reacting atom.", "run_times": ["r²SCAN+rVV10 relaxation, with the learned potential PET-MAD choosing the steps, 5 runs (152 to 158 atoms): 86 to 360 s each on 16 vCPUs (Intel Xeon).", "r²SCAN+rVV10 single point, with a search for lower electronic states, 5 runs (152 to 158 atoms): 97 to 370 s each on 16 vCPUs (AMD EPYC, Intel Xeon).", "search for low forms with the learned potential PET-MAD and D3(BJ), 3 runs (152 to 158 atoms): 1,076 to 4,718 s each on 16 vCPUs (AMD EPYC, Intel Xeon).", "rev-vdW-DF2 single point, with a search for lower electronic states, 2 runs (152 to 158 atoms): 121 to 170 s each on 16 vCPUs (Intel Xeon, Intel Xeon 6975P-C).", "RPBE single point, with a search for lower electronic states, 2 runs (152 to 158 atoms): 97 to 164 s each on 16 vCPUs (Intel Xeon, Intel Xeon 6975P-C).", "HSE06-D3(BJ) single point, with a search for lower electronic states (152 atoms): 371 s on 16 vCPUs (AMD EPYC).", "ωB97M-V single point, with a search for lower electronic states (152 atoms): 1,435 s on 16 vCPUs (Intel Xeon).", "HSE06-D3(BJ) single point, with a search for lower electronic states (158 atoms): 21 s on one H100.", "ωB97M-V single point, with a search for lower electronic states (158 atoms): 43 s on one H100.", "search for a molecule's low forms with the learned potential OrbMol-v2, 4 runs (2 to 15 atoms): 11 to 43 s each on 8 vCPUs (AMD EPYC, Intel Xeon).", "r²SCAN+rVV10 relaxation of a molecule in the DFT code, with the learned potential OrbMol-v2 choosing the steps, 4 runs (2 to 15 atoms): 12 to 21 s each on 16 vCPUs (AMD EPYC).", "r²SCAN+rVV10 single point of a molecule in the DFT code, with a search for lower electronic states, 4 runs (2 to 15 atoms): 32 to 51 s each on 8 vCPUs (AMD EPYC).", "rev-vdW-DF2 single point of a molecule in the DFT code, with a search for lower electronic states, 4 runs (2 to 15 atoms): 18 to 36 s each on 8 vCPUs (AMD EPYC).", "RPBE single point of a molecule in the DFT code, with a search for lower electronic states, 4 runs (2 to 15 atoms): 9 to 18 s each on 8 vCPUs (AMD EPYC).", "HSE06-D3(BJ) single point of a molecule in the DFT code, with a search for lower electronic states, 2 runs (2 to 8 atoms): 19 to 24 s each on 8 vCPUs (AMD EPYC).", "ωB97M-V single point of a molecule in the DFT code, with a search for lower electronic states, 2 runs (2 to 8 atoms): 65 to 66 s each on 8 vCPUs (AMD EPYC).", "HSE06-D3(BJ) single point of a molecule in the DFT code, with a search for lower electronic states, 2 runs (9 to 15 atoms): 10 to 13 s each on one H200.", "ωB97M-V single point of a molecule in the DFT code, with a search for lower electronic states, 2 runs (9 to 15 atoms): 15 to 20 s each on one H200."]}